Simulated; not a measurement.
{"series": "added HX (2.5 per nm², or 3/4 for each (1×1) cell of the unreconstructed face (a tetragonal cell, with twice the cubic one's area)), on bare tetragonal SrTiO₃(001), SrO-ended", "what_changes": "the halogen X", "about": "These values are gathered from the members' own records, and the series may have further members that aren't given here. A pair of members is compared in the methods that have both. The methods disagree on it if two put it in opposite orders, each by more than any stated margin, and it's otherwise too close to tell if one is within that margin. Signs are counted likewise. A percentage is null where the mean size is within the margin. Agreement between methods doesn't show that they're right.", "quantities": [{"quantity": "the mean energy of HX(g) → HX(surface, split or whole), in eV", "methods_and_checks": ["r²SCAN+rVV10, on the lowest structures that a search on learned potentials and DFT's relaxations found. A mean or a change counts from the starting surface. RPBE, rev-vdW-DF2 and HSE06 are single points on the r²SCAN+rVV10 structures and lattice, and of those only rev-vdW-DF2 has dispersion. The cell keeps the untreated lattice, so a modified layer can be strained. Energies have no zero-point, thermal or spin–orbit terms, and none is a barrier. These values haven't been checked against measurements."], "members": [{"member": "F", "note": "The added atoms lie on the surface, and break none of its back bonds. Still whole: 0 of the 3 HF.", "r²SCAN+rVV10": -2.23, "RPBE": -1.84, "rev-vdW-DF2": -2.08, "HSE06": -2.07}, {"member": "Cl", "note": "The added atoms lie on the surface, and break none of its back bonds. Still whole: 0 of the 3 HCl.", "r²SCAN+rVV10": -2.46, "RPBE": -1.98, "rev-vdW-DF2": -2.25, "HSE06": -2.31}, {"member": "Br", "note": "The added atoms lie on the surface, and break none of its back bonds. Still whole: 0 of the 3 HBr.", "r²SCAN+rVV10": -2.58, "RPBE": -2.06, "rev-vdW-DF2": -2.34, "HSE06": -2.42}], "agreement": {"margin": 0.03, "all methods": {"on_each_member's_sign": {"agree": 3, "disagree": 0}, "on_each_pair's_order": {"agree": 3, "disagree": 0}}, "RPBE against r²SCAN+rVV10": {"on_each_member's_sign": {"agree": 3, "disagree": 0}, "on_each_pair's_order": {"agree": 3, "disagree": 0}, "mean_difference": 0.463, "mean_absolute_difference_as_percent_of_the_mean_size": 19.1, "mean_absolute_difference_in_changes_between_members_as_percent_of_their_mean_size": 37.1}, "rev-vdW-DF2 against r²SCAN+rVV10": {"on_each_member's_sign": {"agree": 3, "disagree": 0}, "on_each_pair's_order": {"agree": 3, "disagree": 0}, "mean_difference": 0.2, "mean_absolute_difference_as_percent_of_the_mean_size": 8.3, "mean_absolute_difference_in_changes_between_members_as_percent_of_their_mean_size": 25.7}, "HSE06 against r²SCAN+rVV10": {"on_each_member's_sign": {"agree": 3, "disagree": 0}, "on_each_pair's_order": {"agree": 3, "disagree": 0}, "mean_difference": 0.157, "mean_absolute_difference_as_percent_of_the_mean_size": 6.5, "mean_absolute_difference_in_changes_between_members_as_percent_of_their_mean_size": 2.9}}}, {"quantity": "the rise of the vacuum level over the slab's inside, in eV", "methods_and_checks": ["r²SCAN+rVV10, on the lowest structures that a search on learned potentials and DFT's relaxations found. A mean or a change counts from the starting surface. RPBE, rev-vdW-DF2 and HSE06 are single points on the r²SCAN+rVV10 structures and lattice, and of those only rev-vdW-DF2 has dispersion. The cell keeps the untreated lattice, so a modified layer can be strained. Energies have no zero-point, thermal or spin–orbit terms, and none is a barrier. These values haven't been checked against measurements."], "members": [{"member": "F", "r²SCAN+rVV10": 1.62, "RPBE": 1.57, "rev-vdW-DF2": 1.53, "HSE06": 1.68}, {"member": "Cl", "r²SCAN+rVV10": 2.85, "RPBE": 2.79, "rev-vdW-DF2": 2.71, "HSE06": 2.93}, {"member": "Br", "r²SCAN+rVV10": 3.11, "RPBE": 3.03, "rev-vdW-DF2": 2.93, "HSE06": 3.19}], "agreement": {"margin": 0.03, "all methods": {"on_each_member's_sign": {"agree": 3, "disagree": 0}, "on_each_pair's_order": {"agree": 3, "disagree": 0}}, "RPBE against r²SCAN+rVV10": {"on_each_member's_sign": {"agree": 3, "disagree": 0}, "on_each_pair's_order": {"agree": 3, "disagree": 0}, "mean_difference": -0.0633, "mean_absolute_difference_as_percent_of_the_mean_size": 2.5, "mean_absolute_difference_in_changes_between_members_as_percent_of_their_mean_size": 2.0}, "rev-vdW-DF2 against r²SCAN+rVV10": {"on_each_member's_sign": {"agree": 3, "disagree": 0}, "on_each_pair's_order": {"agree": 3, "disagree": 0}, "mean_difference": -0.137, "mean_absolute_difference_as_percent_of_the_mean_size": 5.4, "mean_absolute_difference_in_changes_between_members_as_percent_of_their_mean_size": 6.0}, "HSE06 against r²SCAN+rVV10": {"on_each_member's_sign": {"agree": 3, "disagree": 0}, "on_each_pair's_order": {"agree": 3, "disagree": 0}, "mean_difference": 0.0733, "mean_absolute_difference_as_percent_of_the_mean_size": 2.9, "mean_absolute_difference_in_changes_between_members_as_percent_of_their_mean_size": 1.3}}}, {"quantity": "the energy to take off SrX₂(g), in eV", "methods_and_checks": ["r²SCAN+rVV10. Each value is one local removal from the lowest structure that a search found, with ligands from within 5 Å. What stays behind was only relaxed, so a value is an upper bound, and can jump by several eV between members with the atom that was within reach and how well its hole heals. All the methods share those structures, so their agreement doesn't make such a jump a trend in etching. None has been checked against a measurement. RPBE, rev-vdW-DF2 and HSE06 are single points on the r²SCAN+rVV10 structures and lattice, and of those only rev-vdW-DF2 has dispersion. The cell keeps the untreated lattice, so a modified layer can be strained. Energies have no zero-point, thermal or spin–orbit terms, and none is a barrier."], "members": [{"member": "F", "note": "Bonds cut: 4 Sr–O and 3 Sr–F. It had 1 of its 2 ligands, and took 1 from other atoms.", "r²SCAN+rVV10": 4.78, "RPBE": 3.14, "rev-vdW-DF2": 4.35, "HSE06": 4.01}, {"member": "Cl", "note": "Bonds cut: 5 Sr–O and 3 Sr–Cl. It had 1 of its 2 ligands, and took 1 from other atoms.", "r²SCAN+rVV10": 4.54, "RPBE": 2.79, "rev-vdW-DF2": 4.18, "HSE06": 3.69}, {"member": "Br", "note": "Bonds cut: 5 Sr–O and 3 Sr–Br. It had 1 of its 2 ligands, and took 1 from other atoms.", "r²SCAN+rVV10": 4.49, "RPBE": 2.69, "rev-vdW-DF2": 4.14, "HSE06": 3.58}], "agreement": {"margin": 0.03, "all methods": {"on_each_member's_sign": {"agree": 3, "disagree": 0}, "on_each_pair's_order": {"agree": 3, "disagree": 0}}, "RPBE against r²SCAN+rVV10": {"on_each_member's_sign": {"agree": 3, "disagree": 0}, "on_each_pair's_order": {"agree": 3, "disagree": 0}, "mean_difference": -1.73, "mean_absolute_difference_as_percent_of_the_mean_size": 37.6, "mean_absolute_difference_in_changes_between_members_as_percent_of_their_mean_size": 55.2}, "rev-vdW-DF2 against r²SCAN+rVV10": {"on_each_member's_sign": {"agree": 3, "disagree": 0}, "on_each_pair's_order": {"agree": 3, "disagree": 0}, "mean_difference": -0.38, "mean_absolute_difference_as_percent_of_the_mean_size": 8.3, "mean_absolute_difference_in_changes_between_members_as_percent_of_their_mean_size": 27.6}, "HSE06 against r²SCAN+rVV10": {"on_each_member's_sign": {"agree": 3, "disagree": 0}, "on_each_pair's_order": {"agree": 3, "disagree": 0}, "mean_difference": -0.843, "mean_absolute_difference_as_percent_of_the_mean_size": 18.3, "mean_absolute_difference_in_changes_between_members_as_percent_of_their_mean_size": 48.3}}}, {"quantity": "the energy to take off H₂O(g), in eV", "methods_and_checks": ["r²SCAN+rVV10. Each value is one local removal from the lowest structure that a search found, with ligands from within 5 Å. What stays behind was only relaxed, so a value is an upper bound, and can jump by several eV between members with the atom that was within reach and how well its hole heals. All the methods share those structures, so their agreement doesn't make such a jump a trend in etching. None has been checked against a measurement. RPBE, rev-vdW-DF2 and HSE06 are single points on the r²SCAN+rVV10 structures and lattice, and of those only rev-vdW-DF2 has dispersion. The cell keeps the untreated lattice, so a modified layer can be strained. Energies have no zero-point, thermal or spin–orbit terms, and none is a barrier."], "members": [{"member": "F", "note": "Bonds cut: 1 Ti–O, 2 Sr–O and 1 O–H. It had 1 of its 2 ligands, and took 1 from other atoms.", "r²SCAN+rVV10": 1.85, "RPBE": 1.18, "rev-vdW-DF2": 1.71, "HSE06": 1.59}, {"member": "Cl", "note": "Bonds cut: 1 Ti–O, 2 Sr–O and 1 O–H. It had 1 of its 2 ligands, and took 1 from other atoms.", "r²SCAN+rVV10": 1.36, "RPBE": 0.7, "rev-vdW-DF2": 1.2, "HSE06": 1.13}, {"member": "Br", "note": "Bonds cut: 1 Ti–O, 2 Sr–O and 1 O–H. It had 1 of its 2 ligands, and took 1 from other atoms.", "r²SCAN+rVV10": 1.34, "RPBE": 0.72, "rev-vdW-DF2": 1.19, "HSE06": 1.11}], "agreement": {"margin": 0.03, "all methods": {"on_each_member's_sign": {"agree": 3, "disagree": 0}, "on_each_pair's_order": {"agree": 2, "disagree": 0, "too_close_to_tell": 1}}, "RPBE against r²SCAN+rVV10": {"on_each_member's_sign": {"agree": 3, "disagree": 0}, "on_each_pair's_order": {"agree": 2, "disagree": 0, "too_close_to_tell": 1}, "mean_difference": -0.65, "mean_absolute_difference_as_percent_of_the_mean_size": 42.9, "mean_absolute_difference_in_changes_between_members_as_percent_of_their_mean_size": 9.8}, "rev-vdW-DF2 against r²SCAN+rVV10": {"on_each_member's_sign": {"agree": 3, "disagree": 0}, "on_each_pair's_order": {"agree": 2, "disagree": 0, "too_close_to_tell": 1}, "mean_difference": -0.15, "mean_absolute_difference_as_percent_of_the_mean_size": 9.9, "mean_absolute_difference_in_changes_between_members_as_percent_of_their_mean_size": 3.9}, "HSE06 against r²SCAN+rVV10": {"on_each_member's_sign": {"agree": 3, "disagree": 0}, "on_each_pair's_order": {"agree": 2, "disagree": 0, "too_close_to_tell": 1}, "mean_difference": -0.24, "mean_absolute_difference_as_percent_of_the_mean_size": 15.8, "mean_absolute_difference_in_changes_between_members_as_percent_of_their_mean_size": 5.9}}}]}